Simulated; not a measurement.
{"formula": "AgSc(SeO3)2", "space_group": "Pnma", "property": "Bader charges", "method": {"name": "r²SCAN, with Bader's analysis of the density", "program": "our DFT code", "known_error": "In our tests on over 100 crystals, our DFT code's and VASP's mean charges of an element differed by 0.01 e in the median, and by about 0.3 e at most, in perchlorates, where our DFT code's match a calculation with all the electrons."}, "notes": ["A Bader charge is not an oxidation state: in a salt it's usually smaller, and in an alloy it also counts how the atoms share the space.", "Our own script averages the atoms' charges, and gives any maximum of the density on a bond between two like atoms of a non-metal or metalloid to those atoms.", "The remaining notes are on the crystal's structure and ground state.", "r²SCAN puts Cu's and Ag's filled d levels too high, so such a compound's gap is typically 0.8 to 1.5 eV too narrow, and can close."], "structure": {"cell": {"a": 12.831, "b": 5.506, "c": 8.124}, "sites": [["Ag", "4c", 0.1179, 0.25, 0.0121], ["Sc", "4c", 0.4006, 0.25, 0.2021], ["Se", "4c", 0.2073, 0.25, 0.4946], ["Se", "4c", 0.4292, 0.25, 0.7821], ["O", "4c", 0.3348, 0.25, 0.4384], ["O", "4c", 0.4753, 0.25, 0.977], ["O", "8d", 0.0029, 0.5143, 0.1971], ["O", "8d", 0.2102, 0.0074, 0.6244]], "relaxed_in": "r²SCAN", "starting_structure": "a guess, made by putting other elements into another crystal's structure, and relaxing or resizing it with learned potentials"}, "values": {"mean_charges_e": {"Ag": 0.74, "Sc": 2.18, "Se": 2.09, "O": -1.18}, "mean_basin_volumes_Å3": {"Ag": 20.4, "Sc": 8.4, "Se": 15.2, "O": 14.1}}, "ground_state": {"method": "r²SCAN", "program": "our DFT code", "energy_above_hull_meV_per_atom": 0, "magnetic_order": "none"}, "run_times": {"this_property": ["Our DFT code, r²SCAN single point with Bader charges (40 atoms, 105 k-points): 19 s on 16 vCPUs (AMD EPYC)."]}}